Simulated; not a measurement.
{"series": "Selective deposition: HfCl₄ [hafnium tetrachloride] on a layer of MeSO₃H [methanesulfonic acid] on each surface", "what_changes": "the surface", "about": "These values are gathered from the members' own records, and the series may have further members that aren't given here. A pair of members is compared in the methods that have both. The methods disagree on it if two put it in opposite orders, each by more than any stated margin, and it's otherwise too close to tell if one is within that margin. Signs are counted likewise. A percentage is null where the mean size is within the margin. Agreement between methods doesn't show that they're right.", "quantities": [{"quantity": "the whole precursor's adsorption energy on the full layer, in eV", "methods_and_checks": ["Plane-wave PAW DFT on slabs in the DFT code. Learned potentials proposed the structures, r²SCAN+rVV10 converged them, and any other method is a single point on those. Energies have no zero-point terms. Each member has the fastest of its searched reactions, by transition-state theory at 250 °C and 10 Pa, so the sort can change along the series. A product can fall back until its by-product leaves, or until a further step uses it up, which is assumed to take a second. An H atom that splits off an arriving molecule on a metal is assumed not to return. The layer is one packing in a small periodic cell, on an ideal slab, and a missing molecule repeats in every cell. A real layer has a range of gaps, and boundaries and dirt, and can spread aside to make room. A co-reactant can also change it, as by hydrolysing a silane's remaining ligands. So these numbers don't say whether a real film grows. No barrier in a layer has been checked against a measurement. Forty cases on layers were searched again, from another seed and with twice the effort. In r²SCAN+rVV10, 76 bound states moved by 0.06 eV on average (5% of the binding), and three were lower by 0.2 to 0.9 eV. 126 reactions' tops moved by 0.15 eV (13% of their mean distance from the gas's level): 12 were lower by 0.2 to 1.3 eV, and 14 higher by 0.2 to 1.0. So the fastest rate at 250 °C moved over a hundredfold on 17 of 75 faces. Both searches share their potentials and their rules for sites, and can miss the same path. These are calculated steps on ideal slabs, and no forecast of whether or where a film grows, even where the methods agree. A rule that we built on such steps called 22 of 50 published cases of selective deposition rightly (44%), where always saying “no selectivity” gets 25."], "members": [{"member": "amorphous HfO₂ with 6.7 OH per nm²", "r²SCAN+rVV10": -1.19, "rev-vdW-DF2": -1.02, "optB88-vdW": -1.19, "HSE06-D3(BJ)": -1.29, "ωB97M-V": -1.29}, {"member": "amorphous SiO₂ with 4.1 OH per nm²", "r²SCAN+rVV10": -1.33, "rev-vdW-DF2": -0.99, "optB88-vdW": -1.27, "HSE06-D3(BJ)": -1.39, "ωB97M-V": -1.51}, {"member": "bare Cu(111)", "r²SCAN+rVV10": -1.06, "rev-vdW-DF2": -0.91, "optB88-vdW": -1.12}, {"member": "bare Ru(0001)", "r²SCAN+rVV10": -1.59, "rev-vdW-DF2": -1.42, "optB88-vdW": -1.63}]}, {"quantity": "the energy of the fastest reaction's top on the full layer, from the reactants, in eV"}, {"quantity": "the whole precursor's adsorption energy on the layer with one molecule missing, in eV", "methods_and_checks": ["Plane-wave PAW DFT on slabs in the DFT code. Learned potentials proposed the structures, r²SCAN+rVV10 converged them, and any other method is a single point on those. Energies have no zero-point terms. Each member has the fastest of its searched reactions, by transition-state theory at 250 °C and 10 Pa, so the sort can change along the series. A product can fall back until its by-product leaves, or until a further step uses it up, which is assumed to take a second. An H atom that splits off an arriving molecule on a metal is assumed not to return. The layer is one packing in a small periodic cell, on an ideal slab, and a missing molecule repeats in every cell. A real layer has a range of gaps, and boundaries and dirt, and can spread aside to make room. A co-reactant can also change it, as by hydrolysing a silane's remaining ligands. So these numbers don't say whether a real film grows. No barrier in a layer has been checked against a measurement. Forty cases on layers were searched again, from another seed and with twice the effort. In r²SCAN+rVV10, 76 bound states moved by 0.06 eV on average (5% of the binding), and three were lower by 0.2 to 0.9 eV. 126 reactions' tops moved by 0.15 eV (13% of their mean distance from the gas's level): 12 were lower by 0.2 to 1.3 eV, and 14 higher by 0.2 to 1.0. So the fastest rate at 250 °C moved over a hundredfold on 17 of 75 faces. Both searches share their potentials and their rules for sites, and can miss the same path. These are calculated steps on ideal slabs, and no forecast of whether or where a film grows, even where the methods agree. A rule that we built on such steps called 22 of 50 published cases of selective deposition rightly (44%), where always saying “no selectivity” gets 25."], "members": [{"member": "amorphous HfO₂ with 6.7 OH per nm²", "r²SCAN+rVV10": -1.25, "rev-vdW-DF2": -0.95, "optB88-vdW": -1.21, "HSE06-D3(BJ)": -1.33, "ωB97M-V": -1.39}, {"member": "amorphous SiO₂ with 4.1 OH per nm²", "r²SCAN+rVV10": -1.24, "rev-vdW-DF2": -0.89, "optB88-vdW": -1.16, "HSE06-D3(BJ)": -1.26, "ωB97M-V": -1.41}, {"member": "bare Cu(111)", "r²SCAN+rVV10": -2.21, "rev-vdW-DF2": -1.85, "optB88-vdW": -2.13}, {"member": "bare Ru(0001)", "note": "The full layer's own pose binds less well without the missing molecule.", "r²SCAN+rVV10": -1.42, "rev-vdW-DF2": -1.36, "optB88-vdW": -1.69}]}, {"quantity": "the energy of the fastest reaction's top on the layer with one molecule missing, from the reactants, in eV"}]}